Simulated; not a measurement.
{"series": "Adsorption of InMe3 on bixbyite In₂O₃(111)", "what_changes": "how the surface is ended", "about": "These values are gathered from the members' own records, and the series may have further members that aren't given here. A pair of members is compared in the methods that have both. The methods disagree on it if two put it in opposite orders, each by more than any stated margin, and it's otherwise too close to tell if one is within that margin. Signs are counted likewise. A percentage is null where the mean size is within the margin. Agreement between methods doesn't show that they're right.", "quantities": [{"quantity": "adsorption energy, in eV", "methods_and_checks": ["Plane-wave PAW DFT, with one adsorbate in a periodic slab's cell. A learned potential proposed the poses, r²SCAN+rVV10 relaxed the best, and the other functionals took its lowest structure, which they relaxed again on metals and left as it was elsewhere, so another form may be lower in them. Each value is for the lowest structure found in which the adsorbate stays whole, counted from the clean slab and the free adsorbate, and is negative for binding. A member that reacted in every start, or in effect in its lowest structure, is missing. Reactions weren't searched for and no barrier was calculated, so a member with no remark on a lower product may be only metastable too. Members can also differ in their cell, as each one's coverage shows, and unlike surfaces in their slab's thickness and in how fully they're ended."], "members": [{"member": "bare bixbyite In₂O₃(111)", "note": "0.6 per nm²; In bonded to the surface's O at 2.19 Å; the search also met a lower product of a reaction, at -2.16 eV in r²SCAN+rVV10; that product may have a partly filled band, so its energy may depend more than usual on the coverage; its class is unchecked against measurements; its own record has a doubt", "r²SCAN+rVV10": -1.64, "rev-vdW-DF2": -1.22, "RPBE-D3": -1.02, "HSE06-D3": -1.63, "ωB97M-V": -1.61}, {"member": "fluorinated bixbyite In₂O₃(111), with 3.4 bridging F per nm²", "note": "0.6 per nm²; C bonded to the surface's In at 2.24 Å, with 1 In–C bond much stretched, with 1 In–F bond of the slab opened; the search also met a lower product of a reaction, at -1.80 eV in r²SCAN+rVV10; that product may have a partly filled band, so its energy may depend more than usual on the coverage; its class is unchecked against measurements; its own record has a doubt", "r²SCAN+rVV10": -1.34, "rev-vdW-DF2": -1.08, "RPBE-D3": -0.91, "HSE06-D3": -1.37, "ωB97M-V": -1.2}, {"member": "fluorinated bixbyite In₂O₃(111), with 10.1 F per nm²", "note": "0.6 per nm²; In bonded to the surface's F at 2.15 Å, with 1 In–C bond much stretched; on a denser k-mesh than usual; this state may have a partly filled band, so its energy may depend more than usual on the coverage; the search also met a lower product of a reaction, at -2.18 eV in r²SCAN+rVV10; that product may have a partly filled band, so its energy may depend more than usual on the coverage; its class is unchecked against measurements; its own record has a doubt", "rev-vdW-DF2": -1.37, "RPBE-D3": -1.2}, {"member": "hydroxylated bixbyite In₂O₃(111), with 3.4 bridging OH per nm²", "note": "0.6 per nm²; In bonded to the surface's O at 2.27 Å; the search also met a lower product of a reaction, at -1.67 eV in r²SCAN+rVV10; that product may have a partly filled band, so its energy may depend more than usual on the coverage; its class is unchecked against measurements; its own record has a doubt", "r²SCAN+rVV10": -1.56, "rev-vdW-DF2": -1.17, "RPBE-D3": -1.05, "HSE06-D3": -1.59, "ωB97M-V": -1.57}]}]}